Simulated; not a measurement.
{"material": "Cmcm ScGe₂(010) on Fm-3m NaCl(100)", "family": "metals on semiconductors and insulators", "design": {"substrate": "NaCl", "film": "ScGe2", "fit": 1}, "method": "One abrupt interface between two stoichiometric slabs in vacuum, at 0 K, with the film strained to the substrate. Indices are on the axes of each space group's standard setting. Each crystal was relaxed beforehand in r²SCAN+rVV10 in VASP. The learned potential PET-MAD ranked its faces and endings, and with D3 chose the arrangement, and but for magnetic metals and some other magnets set the film's thinning and inner displacements and each slab's far face, which DFT holds as they are. r²SCAN+rVV10 in our DFT code (PAW, 480 eV, dipole correction) relaxed up to 6 Å on each side of the interface, and the same atoms of each slab alone, for up to three pairs of endings. The values are those of the pair with the highest work of separation less the cost of its two cuts, which is the potential's less what the bare slabs gain in DFT. Band edges are those of the unstrained bulk crystals in HSE06, plus any spin–orbit shift from r²SCAN in VASP, lined up by the atoms' potentials in each slab's middle, and followed to the interface along any field there.", "check_against_measurements": {"summary": "The barriers were compared with published measurements on 249 pairs, whatever face was measured and with a pair's two barriers related by its measured gap, and were 0.45 eV off for electrons and 0.53 for holes (root mean square), with the largest misses on wide gaps. Their differences between two substrates under one metal beat predicting none, though for electrons only narrowly without the gaps of over 5 eV, but those between two metals on one substrate didn't: they were 0.44 eV off against 0.38, though 70% of those measured at 0.2 eV or more had the right sign. The works were compared with those of 62 pairs, mostly from liquid drops on ceramics or glass and then raised by 28% (the median by which the solid metals' calculated surface energies exceed their liquids' measured surface tensions), and were 0.76 J/m² too high on average, most of all on nitrides, SiC and diamond, and their differences were worse than predicting none (1.04 against 0.54 J/m²). The dipole is unchecked. Where two metals' barriers were calculated to differ by 0.65 eV or more, the measured difference was typically a third of that, so a ranking of metals is the calculation's, and may not hold in real contacts. The 25 electron barriers that were calculated at 0.6 eV or less, with 1.5 eV or more for holes, were 0.5 eV too low on average. About a fifth of the library was added after this comparison: most of its magnets, ordered alloys and semimetals, every crystal of over 24 atoms, and those with Pr, Nd or a noble gas. Eleven electron barriers with those metals, seven of them Cr's, were then 0.77 eV off, or 0.43 without Cr on BN, which was 2.2 eV too low. Three more were stopped unfinished.", "properties": {"electron barrier": {"bar": "missed, with an error in a change of substrate of 0.63 eV, against a bar of 0.40 and 1.31 for predicting no change", "least_change_taken_as_resolved": "0.65 eV"}, "hole barrier": {"bar": "missed, with an error in a change of substrate of 0.80 eV, against a bar of 0.40 and 1.71 for predicting no change", "least_change_taken_as_resolved": "0.8 eV"}}, "failed": {"a barrier's change between two metals on one substrate": "an error of 0.44 eV, against a bar of 0.40 and 0.38 for predicting no change", "work of separation": "an error in a change of 1.04 J/m², against a bar of 0.45 and 0.54 for predicting no change"}}, "known_limit": "Against measurements of liquid metals on crystals with a gap, this method's works of separation did worse than predicting no change. They are those of ideal, clean faces, and can be many times the measured ones, above all on diamond, SiC and nitrides. Our DFT code often warns that a k-mesh, which is shifted off Γ, lacks the crystal's symmetry. For 107 bulk crystals with that warning, the HSE06 gaps were within 0.1 eV of VASP's. Its effect on the slabs is untested.", "warnings": ["Nothing tests how far the two crystals would react in time, or whether this interface could be grown. Other faces, endings or oxygen contents can give very different values."], "substrate": {"formula": "NaCl", "space_group": "Fm-3m", "lattice_lengths_A": [5.551, 5.551, 5.551], "face": "(100)", "cells_in_the_ending": 1, "outer_planes_before_relaxing": "NaCl, NaCl at 2.8 Å", "on_the_relaxed_bare_face": "each element's outermost atom lies at a depth of 0.0 Å for Cl and 0.1 Å for Na", "hse06_gap_eV": 6.69, "r2scan_rvv10_gap_without_spin_orbit_coupling_eV": 6.02, "spin_orbit_coupling_included": false, "bare_ionisation_energy_eV": 7.53, "bare_electron_affinity_eV": 0.84}, "film": {"formula": "ScGe2", "space_group": "Cmcm", "lattice_lengths_A": [3.868, 14.955, 3.777], "face": "(010)", "cells_in_the_ending": 1, "outer_planes_before_relaxing": "Sc, Ge at 0.7 Å, Ge at 2.4 Å", "on_the_relaxed_bare_face": "each element's outermost atom lies at a depth of 0.0 Å for Sc and 0.2 Å for Ge", "note": "The lattice lengths are the unstrained crystal's, and the bare levels the strained film's.", "bare_work_function_eV": 2.96}, "fit": "1 cell of ScGe₂(010) on 1 of NaCl(100), with [100] along [011], in 15.4 Å² and 26 atoms; the film is strained by +3.9% and +1.5% in the plane and −2.1% along its normal", "values": {"electron_barrier_eV": 0.65, "hole_barrier_eV": 6.04, "work_of_separation_J_per_m2": 0.92, "shortest_distance_across_A": 2.7, "interface_dipole_eV": 1.47}, "standard_errors": {}, "definitions": {"electron_barrier_eV": "The substrate's conduction edge less the Fermi level.", "hole_barrier_eV": "The Fermi level less the substrate's valence edge.", "work_of_separation_J_per_m2": "The energy to part the interface into two relaxed slabs, with the film still strained.", "shortest_distance_across_A": "The shortest distance between an atom of the substrate and one of the film.", "interface_dipole_eV": "How far joining raises the film's levels against the substrate's, from where a common vacuum level puts them."}, "search": ["the learned potential PET-MAD, with D3's dispersion, relaxed 32 placings of 2 pairs of endings, and has a work of separation of 1.17 J/m² for this one", "NaCl ends, before relaxing and in one cell of its face, in NaCl, NaCl at 2.8 Å", "ScGe₂ ends, before relaxing and in one cell of its face, in Sc, Ge at 0.7 Å, Ge at 2.4 Å"], "other_endings": ["in the same DFT with ScGe₂ ending in Ge₂, Sc at 2.2 Å, Ge at 2.9 Å, which ranks 0.64 J/m² behind: electron barrier 3.80 eV, hole barrier 2.89 eV, dipole +0.42 eV and work of separation 0.29 J/m², with a bare work function of 5.06 eV for ScGe₂ and Ge–Na nearest across (its joined cell's furthest atom, of Ge, moved 0.10 Å)"], "bonding": "shortest distance across 2.70 Å (Sc–Cl, the film's atom first); contacts within 1.17 times their covalent radii and 0.7 Å of both atoms' shortest: Sc–Cl 6.5 per nm² at 2.70 Å, Ge–Na 6.5 per nm² at 2.98 Å", "structure": {"cell_A": [[3.925, 0.0, 0.0], [0.0, 3.925, 0.0], [0.0, 0.0, 44.8]], "symbols": "Na Cl Na Cl Na Cl Na Cl Na Cl Na Cl Na Cl Ge Ge Sc Ge Ge Sc Ge Ge Sc Ge Ge Sc", "substrate_atoms": 14, "positions_from_the_learned_potential_A": [[0.0, 3.92, 6.74], [1.97, 1.96, 6.63], [1.97, 1.97, 9.44], [0.0, 3.92, 9.48], [0.0, 0.0, 12.24], [1.96, 1.96, 12.24], [1.96, 1.96, 15.02], [3.93, 0.0, 15.02], [0.0, 0.0, 17.79], [1.96, 1.96, 17.79], [1.95, 1.97, 20.48], [3.91, 3.92, 20.65], [3.91, 3.92, 23.36], [1.95, 1.96, 23.4], [3.9, 1.97, 38.17], [1.94, 3.9, 38.17], [3.9, 3.92, 35.96], [1.94, 1.96, 35.5], [1.94, 3.92, 33.75], [3.9, 1.96, 33.1], [1.93, 1.96, 30.94], [3.91, 3.91, 30.92], [1.94, 3.92, 28.78], [3.9, 1.96, 28.15], [3.91, 3.92, 26.38], [1.94, 1.96, 26.03]], "relaxed_positions_A": [[0.0, 3.92, 6.74], [1.97, 1.96, 6.63], [1.97, 1.97, 9.44], [0.0, 3.92, 9.48], [0.0, 0.0, 12.24], [1.96, 1.96, 12.24], [1.96, 1.96, 15.02], [3.93, 0.0, 15.02], [0.0, 0.0, 17.79], [1.96, 1.96, 17.79], [1.95, 1.96, 20.56], [3.91, 3.92, 20.59], [3.9, 3.92, 23.4], [1.94, 1.96, 23.34], [3.9, 1.97, 38.17], [1.94, 3.91, 38.17], [3.9, 3.92, 35.96], [1.94, 1.96, 35.5], [1.94, 3.92, 33.75], [3.9, 1.96, 33.11], [1.94, 1.96, 30.95], [3.91, 3.91, 30.92], [1.94, 3.92, 28.74], [3.9, 1.96, 28.22], [3.9, 3.92, 26.38], [1.94, 1.96, 26.05]], "largest_force_eV_per_A": 0.022}, "run_times": ["structure search with the learned potential PET-MAD and D3 (26 atoms): 83 s on 16 vCPUs (AMD EPYC).", "r²SCAN+rVV10 potentials and edges of a bulk crystal in our DFT code (2 atoms): 4 s on 16 vCPUs (AMD EPYC).", "HSE06 band edges of a bulk crystal in our DFT code (2 atoms): 5 s on 16 vCPUs (Intel Xeon).", "r²SCAN+rVV10 relaxation of a slab in our DFT code, 5 runs (12 to 26 atoms): 26 to 68 s each on 16 vCPUs (Intel Xeon).", "r²SCAN+rVV10 single point of a slab in our DFT code, 5 runs (12 to 26 atoms): 12 to 61 s each on 16 vCPUs (Intel Xeon)."]}